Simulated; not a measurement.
{"material": "Pm-3m TiRe(110) on R-3 MnTiO₃(10-14)", "family": "metals on semiconductors and insulators", "design": {"substrate": "MnTiO3", "film": "TiRe", "fit": 1}, "method": "One abrupt interface between two stoichiometric slabs in vacuum, at 0 K, with the film strained to the substrate. Indices are on the axes of each space group's standard setting. Each crystal was relaxed beforehand in r²SCAN+rVV10 in VASP. The learned potential PET-MAD ranked its faces and endings, and with D3 chose the arrangement, and but for magnetic metals and some other magnets set the film's thinning and inner displacements and each slab's far face, which DFT holds as they are. r²SCAN+rVV10 in our DFT code (PAW, 480 eV, dipole correction) relaxed up to 6 Å on each side of the interface, and the same atoms of each slab alone, for up to three pairs of endings. The values are those of the pair with the highest work of separation less the cost of its two cuts, which is the potential's less what the bare slabs gain in DFT. Band edges are those of the unstrained bulk crystals in HSE06, plus any spin–orbit shift from r²SCAN in VASP, lined up by the atoms' potentials in each slab's middle, and followed to the interface along any field there.", "check_against_measurements": {"summary": "The barriers were compared with published measurements on 249 pairs, whatever face was measured and with a pair's two barriers related by its measured gap, and were 0.45 eV off for electrons and 0.53 for holes (root mean square), with the largest misses on wide gaps. Their differences between two substrates under one metal beat predicting none, though for electrons only narrowly without the gaps of over 5 eV, but those between two metals on one substrate didn't: they were 0.44 eV off against 0.38, though 70% of those measured at 0.2 eV or more had the right sign. The works were compared with those of 62 pairs, mostly from liquid drops on ceramics or glass and then raised by 28% (the median by which the solid metals' calculated surface energies exceed their liquids' measured surface tensions), and were 0.76 J/m² too high on average, most of all on nitrides, SiC and diamond, and their differences were worse than predicting none (1.04 against 0.54 J/m²). The dipole is unchecked. Where two metals' barriers were calculated to differ by 0.65 eV or more, the measured difference was typically a third of that, so a ranking of metals is the calculation's, and may not hold in real contacts. The 25 electron barriers that were calculated at 0.6 eV or less, with 1.5 eV or more for holes, were 0.5 eV too low on average. About a fifth of the library was added after this comparison: most of its magnets, ordered alloys and semimetals, every crystal of over 24 atoms, and those with Pr, Nd or a noble gas. Eleven electron barriers with those metals, seven of them Cr's, were then 0.77 eV off, or 0.43 without Cr on BN, which was 2.2 eV too low. Three more were stopped unfinished.", "properties": {"electron barrier": {"bar": "missed, with an error in a change of substrate of 0.63 eV, against a bar of 0.40 and 1.31 for predicting no change", "least_change_taken_as_resolved": "0.65 eV"}, "hole barrier": {"bar": "missed, with an error in a change of substrate of 0.80 eV, against a bar of 0.40 and 1.71 for predicting no change", "least_change_taken_as_resolved": "0.8 eV"}}, "failed": {"a barrier's change between two metals on one substrate": "an error of 0.44 eV, against a bar of 0.40 and 0.38 for predicting no change", "work of separation": "an error in a change of 1.04 J/m², against a bar of 0.45 and 0.54 for predicting no change"}}, "known_limit": "Against measurements of liquid metals on crystals with a gap, this method's works of separation did worse than predicting no change. They are those of ideal, clean faces, and can be many times the measured ones, above all on diamond, SiC and nitrides. Our DFT code often warns that a k-mesh, which is shifted off Γ, lacks the crystal's symmetry. For 107 bulk crystals with that warning, the HSE06 gaps were within 0.1 eV of VASP's. Its effect on the slabs is untested.", "warnings": ["HSE06 can miss a magnet's gap by over 1 eV. It makes those of iron(III)'s and chromium(III)'s oxides too wide, and those of manganese(II)'s compounds too narrow.", "Nothing tests how far the two crystals would react in time, or whether this interface could be grown. Other faces, endings or oxygen contents can give very different values."], "caution": "Some of these results are doubtful; see the notes after them.", "substrate": {"formula": "MnTiO3", "space_group": "R-3", "lattice_lengths_A": [5.113, 5.113, 14.144], "face": "(10-14)", "cells_in_the_ending": 1, "outer_planes_before_relaxing": "O, O₂ at 0.7 Å, MnTi at 1.0 Å, MnTi at 1.5 Å (the cut goes through a plane of O₂, and leaves it partly filled, with O)", "on_the_relaxed_bare_face": "each element's outermost atom lies at a depth of 0.0 Å for O, 0.9 Å for Ti and 1.0 Å for Mn", "space_group_note": "The group is that without the spins. The cell was relaxed in a magnetic order of lower symmetry.", "hse06_gap_eV": 3.36, "r2scan_rvv10_gap_without_spin_orbit_coupling_eV": 1.86, "spin_orbit_coupling_included": false, "bare_ionisation_energy_eV": 6.51, "bare_electron_affinity_eV": 3.15}, "film": {"formula": "TiRe", "space_group": "Pm-3m", "lattice_lengths_A": [3.097, 3.097, 3.097], "face": "(110)", "cells_in_the_ending": 1, "outer_planes_before_relaxing": "TiRe, TiRe at 2.2 Å", "on_the_relaxed_bare_face": "each element's outermost atom lies at a depth of 0.0 Å for Re and 0.0 Å for Ti", "note": "The lattice lengths are the unstrained crystal's, and the bare levels the strained film's.", "bare_work_function_eV": 4.89}, "fit": "3 cells of TiRe(110) on 1 of MnTiO₃(10-14), with [1-11] along [1-210], in 38.6 Å² and 106 atoms; the film is strained by −0.4% and −4.7% in the plane and +2.9% along its normal", "values": {"electron_barrier_eV": 1.03, "hole_barrier_eV": 2.33, "work_of_separation_J_per_m2": 2.34, "shortest_distance_across_A": 2.05, "interface_dipole_eV": 0.7}, "standard_errors": {}, "definitions": {"electron_barrier_eV": "The substrate's conduction edge less the Fermi level.", "hole_barrier_eV": "The Fermi level less the substrate's valence edge.", "work_of_separation_J_per_m2": "The energy to part the interface into two relaxed slabs, with the film still strained.", "shortest_distance_across_A": "The shortest distance between an atom of the substrate and one of the film.", "interface_dipole_eV": "How far joining raises the film's levels against the substrate's, from where a common vacuum level puts them."}, "search": ["the learned potential PET-MAD, with D3's dispersion, relaxed 32 placings, and has a work of separation of 2.55 J/m² for this one", "MnTiO₃ ends, before relaxing and in one cell of its face, in O, O₂ at 0.7 Å, MnTi at 1.0 Å, MnTi at 1.5 Å (the cut goes through a plane of O₂, and leaves it partly filled, with O)", "TiRe ends, before relaxing and in one cell of its face, in TiRe, TiRe at 2.2 Å", "the potential has no spin, and was given Mg in place of Mn"], "other_endings": [], "bonding": "shortest distance across 2.05 Å (Ti–O, the film's atom first); contacts within 1.17 times their covalent radii and 0.7 Å of both atoms' shortest: Ti–O 7.8 per nm² at 2.05–2.18 Å, Re–O 5.2 per nm² at 2.08–2.12 Å, Re–Ti 2.6 per nm² at 2.67 Å, Re–Mn 5.2 per nm² at 2.70–2.74 Å", "magnetism": ["bulk MnTiO₃ is antiferromagnetic, with 4.4 µB on Mn, which came lowest from 8 collinear starts in VASP's r²SCAN before it was relaxed, though another nearly ties with it; longer and non-collinear orders weren't tried, and the real crystal's may differ", "in our DFT code's spheres, which differ from VASP's, its magnetic atoms nearest the interface have 3.6 to 4.0 µB on Mn, against 4.0 µB on Mn at the bare face; inside the slab they have 4.0 µB on Mn", "MnTiO₃'s cells are counted as magnetic ones, and its slab's moments needn't cancel", "with spins started as in the bulk, the joined cell has −0.2 µB, and its parts 0.0"], "moments_of_the_structures_atoms_bohr_magnetons": [0.01, -0.01, 0.01, -0.01, 3.87, -3.9, -0.0, -0.0, 0.02, -0.0, 0.02, 0.0, -0.02, 0.02, 3.94, -3.93, -0.02, -0.0, -0.0, -0.01, 0.0, -0.0, 0.0, 0.02, 4.02, -3.98, -0.02, -0.0, 0.0, -0.0, 0.0, -0.0, 0.0, 0.01, 4.04, -4.04, -0.01, -0.0, 0.0, -0.0, 0.0, -0.0, 0.0, 0.02, 4.0, -4.03, -0.01, -0.0, 0.0, -0.0, 0.0, -0.0, 0.0, -0.01, 4.01, -4.0, -0.01, -0.01, 0.0, -0.02, 0.0, -0.02, 0.0, 0.01, 3.95, -3.58, -0.01, 0.01, 0.02, -0.0, -0.09, 0.01, -0.01, 0.0, -0.0, 0.01, 0.0, -0.0, 0.01, 0.01, 0.0, 0.0, -0.1, 0.02, -0.01, 0.0, 0.0, -0.0, 0.0, -0.01, -0.0, -0.02, 0.0, 0.08, -0.1, 0.03, -0.0, 0.0, -0.0, -0.0, -0.0, -0.0, 0.03, -0.05, 0.01, -0.09], "structure": {"cell_A": [[5.113, 0.0, 0.0], [0.0, 7.555, 0.0], [0.0, 0.0, 44.8]], "symbols": "O O O Ti Mn Mn Ti O O O O O O Ti Mn Mn Ti O O O O O O Ti Mn Mn Ti O O O O O O Ti Mn Mn Ti O O O O O O Ti Mn Mn Ti O O O O O O Ti Mn Mn Ti O O O O O O Ti Mn Mn Ti O O O Ti Re Ti Re Ti Re Ti Re Ti Re Ti Re Ti Re Ti Re Ti Re Ti Re Ti Re Ti Re Ti Re Ti Re Ti Re Ti Re Ti Re Ti Re", "substrate_atoms": 70, "positions_from_the_learned_potential_A": [[1.53, 0.28, 6.73], [0.66, 5.16, 7.42], [4.29, 1.34, 7.38], [0.18, 6.93, 7.7], [0.11, 3.09, 7.85], [2.47, 4.79, 8.27], [2.66, 0.87, 8.0], [3.45, 6.57, 8.31], [1.96, 2.7, 8.37], [1.03, 7.47, 9.21], [4.1, 3.84, 9.33], [3.28, 1.13, 10.07], [1.7, 4.78, 10.14], [2.58, 2.81, 10.37], [2.58, 6.68, 10.38], [0.01, 0.62, 10.81], [0.01, 4.41, 10.81], [0.87, 2.48, 11.08], [4.42, 6.12, 11.11], [3.57, 3.41, 11.85], [1.56, 7.3, 12.03], [0.68, 4.62, 12.72], [4.24, 0.66, 12.76], [5.11, 6.35, 13.04], [5.11, 2.52, 13.1], [2.56, 4.11, 13.47], [2.56, 0.29, 13.53], [3.43, 5.97, 13.8], [1.88, 2.02, 13.84], [1.0, 6.89, 14.54], [4.11, 3.2, 14.79], [3.24, 0.52, 15.48], [1.68, 4.12, 15.53], [2.56, 2.25, 15.8], [2.56, 5.98, 15.86], [5.11, 0.02, 16.23], [5.11, 3.75, 16.29], [0.88, 1.88, 16.56], [4.43, 5.48, 16.61], [3.56, 2.8, 17.3], [1.56, 6.66, 17.55], [0.68, 3.98, 18.25], [4.24, 0.03, 18.29], [5.11, 5.71, 18.56], [5.11, 1.89, 18.62], [2.56, 3.48, 18.99], [2.56, 7.21, 19.05], [3.43, 5.34, 19.33], [1.88, 1.38, 19.37], [1.01, 6.27, 20.08], [4.11, 2.58, 20.22], [3.25, 7.45, 21.02], [1.7, 3.53, 21.01], [2.54, 1.6, 21.26], [2.53, 5.4, 21.28], [0.0, 6.95, 21.71], [5.1, 3.15, 21.67], [0.86, 1.26, 22.01], [4.37, 4.87, 22.05], [3.62, 2.19, 22.72], [1.49, 6.03, 22.95], [0.66, 3.36, 23.68], [4.26, 7.02, 23.81], [5.08, 5.09, 23.91], [0.02, 1.34, 24.02], [2.52, 2.94, 24.15], [2.51, 6.76, 24.43], [3.4, 4.67, 24.72], [2.01, 0.99, 24.59], [0.86, 5.66, 25.5], [1.0, 0.16, 38.07], [0.15, 5.19, 37.98], [4.41, 6.45, 35.8], [1.85, 6.45, 35.87], [1.0, 0.16, 33.6], [0.15, 5.2, 33.59], [4.41, 6.45, 31.35], [1.86, 6.46, 31.36], [1.0, 0.18, 29.16], [0.15, 5.2, 29.07], [4.48, 6.55, 26.83], [1.97, 6.46, 27.05], [2.71, 5.19, 38.07], [1.85, 2.68, 37.98], [1.0, 3.93, 35.8], [3.56, 3.94, 35.87], [2.71, 5.2, 33.6], [1.86, 2.68, 33.59], [1.0, 3.94, 31.35], [3.56, 3.94, 31.36], [2.73, 5.18, 29.12], [1.84, 2.68, 29.05], [0.97, 4.01, 26.85], [3.5, 3.86, 26.69], [4.41, 2.68, 38.07], [3.56, 0.16, 37.98], [2.71, 1.41, 35.8], [0.15, 1.42, 35.87], [4.41, 2.68, 33.6], [3.56, 0.16, 33.59], [2.7, 1.42, 31.34], [0.15, 1.42, 31.37], [4.39, 2.7, 29.17], [3.55, 0.18, 29.08], [2.41, 1.35, 26.59], [5.0, 1.57, 27.06]], "relaxed_positions_A": [[1.53, 0.28, 6.73], [0.66, 5.16, 7.42], [4.29, 1.34, 7.38], [0.18, 6.93, 7.7], [0.11, 3.09, 7.85], [2.47, 4.79, 8.27], [2.66, 0.87, 8.0], [3.45, 6.57, 8.31], [1.96, 2.7, 8.37], [1.03, 7.47, 9.21], [4.1, 3.84, 9.33], [3.28, 1.13, 10.07], [1.7, 4.78, 10.14], [2.58, 2.81, 10.37], [2.58, 6.68, 10.38], [0.01, 0.62, 10.81], [0.01, 4.41, 10.81], [0.87, 2.48, 11.08], [4.42, 6.12, 11.11], [3.57, 3.41, 11.85], [1.56, 7.3, 12.03], [0.68, 4.62, 12.72], [4.24, 0.66, 12.76], [5.11, 6.35, 13.04], [5.11, 2.52, 13.1], [2.56, 4.11, 13.47], [2.56, 0.29, 13.53], [3.43, 5.97, 13.8], [1.88, 2.02, 13.84], [1.0, 6.89, 14.54], [4.11, 3.2, 14.79], [3.24, 0.52, 15.48], [1.68, 4.12, 15.53], [2.56, 2.25, 15.8], [2.56, 5.98, 15.86], [5.11, 0.02, 16.23], [5.11, 3.75, 16.29], [0.88, 1.88, 16.56], [4.43, 5.48, 16.61], [3.56, 2.8, 17.3], [1.56, 6.66, 17.55], [0.68, 3.98, 18.25], [4.24, 0.03, 18.29], [5.11, 5.71, 18.56], [5.11, 1.89, 18.62], [2.56, 3.48, 18.99], [2.56, 7.21, 19.05], [3.43, 5.34, 19.33], [1.88, 1.38, 19.37], [0.99, 6.27, 20.06], [4.12, 2.58, 20.28], [3.23, 7.45, 21.01], [1.69, 3.51, 21.03], [2.55, 1.63, 21.3], [2.53, 5.36, 21.36], [-0.01, 7.01, 21.74], [5.11, 3.1, 21.77], [0.88, 1.28, 22.04], [4.39, 4.85, 22.1], [3.6, 2.18, 22.76], [1.49, 6.05, 23.02], [0.68, 3.38, 23.72], [4.25, 7.01, 23.87], [5.11, 5.11, 23.94], [-0.03, 1.36, 24.41], [2.57, 2.92, 24.32], [2.52, 6.71, 24.52], [3.39, 4.68, 24.77], [2.05, 0.99, 24.67], [0.84, 5.63, 25.58], [1.0, 0.15, 38.15], [0.14, 5.19, 38.05], [4.41, 6.45, 35.88], [1.85, 6.45, 35.94], [1.0, 0.16, 33.68], [0.15, 5.19, 33.67], [4.41, 6.45, 31.44], [1.86, 6.45, 31.42], [0.98, 0.17, 29.23], [0.13, 5.19, 29.15], [4.47, 6.52, 26.91], [1.97, 6.46, 27.12], [2.7, 5.19, 38.15], [1.85, 2.67, 38.05], [1.0, 3.93, 35.88], [3.55, 3.93, 35.94], [2.7, 5.19, 33.68], [1.85, 2.68, 33.67], [0.99, 3.93, 31.42], [3.55, 3.93, 31.43], [2.7, 5.15, 29.18], [1.83, 2.65, 29.14], [0.93, 3.94, 26.93], [3.46, 3.87, 26.73], [4.4, 2.67, 38.15], [3.55, 0.16, 38.05], [2.7, 1.41, 35.88], [0.14, 1.42, 35.94], [4.4, 2.67, 33.68], [3.55, 0.16, 33.67], [2.7, 1.41, 31.43], [0.13, 1.41, 31.43], [4.38, 2.7, 29.22], [3.53, 0.16, 29.14], [2.45, 1.35, 26.65], [5.03, 1.52, 27.1]], "largest_force_eV_per_A": 0.056}, "notes_on_the_results": {"warnings": ["MnTiO₃'s bare levels, and so the dipole, are those of its partly filled plane, and may be far from a real surface's. So may the line-up, where the crystals hardly bond."]}, "run_times": ["structure search with the learned potential PET-MAD and D3 (106 atoms): 216 s on 16 vCPUs (AMD EPYC).", "r²SCAN+rVV10 potentials and edges of a bulk crystal in our DFT code (10 atoms): 14 s on 16 vCPUs (AMD EPYC).", "HSE06 band edges of a bulk crystal in our DFT code (10 atoms): 20 s on 16 vCPUs (AMD EPYC).", "r²SCAN+rVV10 relaxation of a slab in our DFT code, 3 runs (36 to 106 atoms): 51 to 1,783 s each on 16 vCPUs (Intel Xeon).", "r²SCAN+rVV10 single point of a slab in our DFT code (106 atoms): 530 s on 60 vCPUs (Intel Xeon).", "r²SCAN+rVV10 single point of a slab in our DFT code, 2 runs (36 to 70 atoms): 42 to 143 s each on 16 vCPUs (Intel Xeon)."]}